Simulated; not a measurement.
{"series": "Core-level shifts of the host's atoms around a guest on a site of Si next to an interstitial H in hafnon, HfSiO₄", "what_changes": "the guest and the charge, and with them at times the shape or the kind of site", "about": "These values are gathered from the members' own records, and the series may have further members that aren't given here. A pair of members is compared in the methods that have both. The methods disagree on it if two put it in opposite orders, each by more than any stated margin, and it's otherwise too close to tell if one is within that margin. Signs are counted likewise. A percentage is null where the mean size is within the margin. Agreement between methods doesn't show that they're right.", "quantities": [{"quantity": "the O 1s shift of any O that is bonded to H, or else of the defect's own O, or else of the one whose bonds it changes most, or if our count of bonds finds none, of the one within 5.5 Å that has the largest initial-state shift, against its own site in the perfect crystal (or, if it's on none, the mean of the sites), in eV", "methods_and_checks": ["Each is a ΔSCF shift in VASP, with a whole core hole, on r²SCAN's structure in a cell of 180 sites, and is positive for a higher binding energy. A small v is a vacancy. This method missed its lab check: r²SCAN's shifts of hosts' atoms were a mean 56% off those measured for the same bonds at surfaces, at interfaces and in films, mostly too large at charged defects and too small at neutral ones, and its shifts of guests were 89% off. That of Si–H in silicon had the wrong sign, and no metal's line was checked."], "members": [{"member": "Al_Si–H_i(0)", "note": "The O is on or near a site of its own, 1.0 Å from the nearest part of the defect, and has 1 H at 0.99 Å, 1 Al at 1.80 Å and 2 Hf at 2.20 to 2.40 Å.", "r²SCAN": 1.73, "HSE06": 1.75, "PBEsol": 1.6}, {"member": "B_Si–H_i(0)", "note": "The O is on or near a site of its own, 1.0 Å from the nearest part of the defect, and has 1 H at 0.97 Å, 2 Hf at 2.10 to 2.21 Å and 1 B at 2.26 Å.", "r²SCAN": 0.37, "HSE06": 0.38, "PBEsol": 0.31}, {"member": "P_Si–H_i(-2)", "note": "The O is on or near a site of its own, 1.6 Å from the nearest part of the defect, and has 1 P at 1.60 Å and 2 Hf at 2.16 to 2.34 Å.", "r²SCAN": -0.29, "HSE06": -0.31, "PBEsol": -0.31}, {"member": "P_Si–H_i(0)", "note": "The O is on or near a site of its own, 1.6 Å from the nearest part of the defect, and has 1 P at 1.63 Å and 2 Hf at 2.12 to 2.17 Å.", "r²SCAN": 0.13, "HSE06": 0.13, "PBEsol": 0.12}], "agreement": {"margin": 0.1, "all methods": {"on_each_member's_sign": {"agree": 4, "disagree": 0}, "on_each_pair's_order": {"agree": 6, "disagree": 0}}, "HSE06 against r²SCAN": {"on_each_member's_sign": {"agree": 4, "disagree": 0}, "on_each_pair's_order": {"agree": 6, "disagree": 0}, "mean_difference": 0.0025, "mean_absolute_difference_as_percent_of_the_mean_size": 2.0, "mean_absolute_difference_in_changes_between_members_as_percent_of_their_mean_size": 2.1}, "PBEsol against r²SCAN": {"on_each_member's_sign": {"agree": 4, "disagree": 0}, "on_each_pair's_order": {"agree": 6, "disagree": 0}, "mean_difference": -0.055, "mean_absolute_difference_as_percent_of_the_mean_size": 8.7, "mean_absolute_difference_in_changes_between_members_as_percent_of_their_mean_size": 6.3}}}]}